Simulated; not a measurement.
{"formula": "HfWAl6", "space_group": "P4/mmm", "property": "orbital make-up of the electronic states", "method": {"name": "r²SCAN, with Löwdin's projections of the states", "program": "our DFT code", "known_error": "In our tests on 61 crystals, our DFT code and VASP agreed within 0.05 eV on a centre and 1 point on a share nine times in ten, but another choice of orbitals often changes a share by 10 to 60% of itself, and typically moves a centre by 0.1 eV, or by 0.3 for an early metal's d and 0.7 for a metal's p."}, "notes": ["Our DFT code projects the states on free atoms' orbitals, made orthogonal by Löwdin's method, and our own script averages over energy, so counts and shares are approximate.", "A shell's centre is the mean energy of the middle 80% of its filled states, over all its element's atoms, and its marks are the means around their 10% and 90% points. Its count includes its share of the bonds, so a formally empty shell has one too.", "Energies are from the Fermi level, and states are counted down to −17 eV. A shell may have gaps between its marks, so its centre is a mean and needn't be a level. Weight in a distant band can pull a mark far out, and the centre too.", "Densities of states are of both spins, and are converged to about 5%, except beside narrow peaks and in dips. Those at the Fermi level are averaged over about 0.1 eV, so beside a steep edge they take in its tail.", "The rest of the states lies in shells that aren't named, such as most elements' outer s, or in no orbital, as between the atoms. Most metals' empty p shells aren't projected on, so their neighbours' counts and shares take in part of that weight.", "These states are calculated without spin–orbit coupling, which would split Hf 5d and W 5d."], "values": {"filled_shells": {"Hf 5d": {"electrons_per_atom": 3.7, "centre_eV": -2.42, "lower_mark_eV": -6.0, "upper_mark_eV": -0.6}, "W 5d": {"electrons_per_atom": 5.4, "centre_eV": -2.81, "lower_mark_eV": -5.8, "upper_mark_eV": -1.0}, "Al 3p": {"electrons_per_atom": 2.1, "centre_eV": -4.28, "lower_mark_eV": -8.5, "upper_mark_eV": -1.5}}, "states_at_the_fermi_level_per_eV_per_atom": 0.32, "mean_states_per_eV_per_atom_in_ranges_from_the_fermi_level": {"−1.5 to 0 eV": 0.31, "−0.3 to 0 eV": 0.23, "0 to 0.3 eV": 0.36, "0 to 1.5 eV": 0.43}, "shares_at_the_fermi_level_percent": {"Hf 5d": 30, "W 5d": 30, "Al 3p": 28, "the rest": 12}, "states_at_the_fermi_level_per_eV_per_atom_of_its_element": {"Hf 5d": 0.77, "W 5d": 0.76, "Al 3p": 0.12}}, "structure": {"cell": {"a": 3.85, "c": 8.523}, "sites": [["Hf", "1a", 0, 0, 0], ["W", "1d", 0.5, 0.5, 0.5], ["Al", "1b", 0, 0, 0.5], ["Al", "1c", 0.5, 0.5, 0], ["Al", "4i", 0, 0.5, 0.2556]], "relaxed_in": "r²SCAN", "starting_structure": "a guess, made by putting other elements into a structure that a learned potential had relaxed, and scaling its cell"}, "ground_state": {"method": "r²SCAN", "program": "our DFT code", "energy_above_hull_meV_per_atom": 22, "magnetic_order": "none"}, "notes_on_the_results": {"notes": ["Within 1.5 eV of the Fermi level the density of states, per eV and atom and averaged over about 0.1 eV, is highest (0.57) at +0.45 eV. Within 1.5 eV of the Fermi level it is lowest (0.17) at −0.40 eV."]}, "run_times": {"this_property": ["Our DFT code, r²SCAN single point with density of states (8 atoms, 324 k-points, 2,312-point k-mesh for the density of states): 29 s on 4 vCPUs (AMD EPYC)."]}}